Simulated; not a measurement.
{"material": "Pn-3m Cu₂O(111) on P6₃/mmc InGaO₃(0001)", "family": "junctions of semiconductors and insulators", "design": {"substrate": "InGaO3", "film": "Cu2O", "fit": 1}, "method": "One abrupt interface between two stoichiometric slabs in vacuum, at 0 K, with the film strained to the substrate. Indices are on the axes of each space group's standard setting. Each crystal was relaxed beforehand in r²SCAN+rVV10 in VASP. The learned potential PET-MAD ranked its faces and endings, and with D3 chose the arrangement, and but for magnetic metals and some other magnets set the film's thinning and inner displacements and each slab's far face, which DFT holds as they are. r²SCAN+rVV10 in our DFT code (PAW, 480 eV, dipole correction) relaxed up to 6 Å on each side of the interface, and the same atoms of each slab alone, for up to three pairs of endings. The values are those of the pair with the highest work of separation less the cost of its two cuts, which is the potential's less what the bare slabs gain in DFT. Band edges are those of the unstrained bulk crystals in HSE06, plus any spin–orbit shift from r²SCAN in VASP, lined up by the atoms' potentials in each slab's middle, and followed to the interface along any field there.", "check_against_measurements": {"summary": "The valence offsets were compared with published measurements on 103 pairs, whatever face was measured, and the conduction offsets on 40, many of them derived from measured gaps. They were 0.91 and 0.93 eV off (root mean square). Half of the valence offsets were within 0.38 eV, but 19 missed by over 1 eV, and the worst by 3.9 eV. Sorted afterwards, those with a face that is said to be made neutral by a partly filled plane, or with a warning of a field, did no better than predicting no change, and those with a gap of over 6 eV were about 1.2 eV off. The work and the dipole are unchecked. About a fifth of the library was added after this comparison: most of its magnets, ordered alloys and semimetals, every crystal of over 24 atoms, and those with Pr, Nd or a noble gas.", "properties": {"valence offset": {"bar": "missed, with a mean error in a change of 0.92 eV, against a bar of 0.35 and 1.76 for predicting no change", "least_change_taken_as_resolved": "0.95 eV"}, "conduction offset": {"bar": "missed, with a mean error in a change of 0.70 eV, against a bar of 0.35 and 1.42 for predicting no change", "least_change_taken_as_resolved": "0.95 eV"}}}, "warnings": ["Nothing tests how far the two crystals would react in time, or whether this interface could be grown. Other faces, endings or oxygen contents can give very different values."], "caution": "Some of these results are doubtful; see the notes after them.", "substrate": {"formula": "InGaO3", "space_group": "P6_3/mmc", "lattice_lengths_A": [3.322, 3.322, 12.027], "face": "(0001)", "cells_in_the_ending": 2, "outer_planes_before_relaxing": "GaO, O₂ at 2.0 Å", "on_the_relaxed_bare_face": "each element's outermost atom lies at a depth of 0.0 Å for O, 0.7 Å for Ga and 3.5 Å for In", "hse06_gap_eV": 3.3, "r2scan_rvv10_gap_without_spin_orbit_coupling_eV": 2.19, "spin_orbit_coupling_included": true, "bare_ionisation_energy_eV": 8.01, "bare_electron_affinity_eV": 4.71}, "film": {"formula": "Cu2O", "space_group": "Pn-3m", "lattice_lengths_A": [4.24, 4.24, 4.24], "face": "(111)", "cells_in_the_ending": 1, "outer_planes_before_relaxing": "O, Cu₄ at 0.6 Å, O at 1.2 Å, O at 2.4 Å", "on_the_relaxed_bare_face": "each element's outermost atom lies at a depth of 0.0 Å for O and 0.8 Å for Cu", "note": "The lattice lengths are the unstrained crystal's, and the bare levels the strained film's.", "hse06_gap_eV": 1.95, "r2scan_rvv10_gap_without_spin_orbit_coupling_eV": 0.79, "spin_orbit_coupling_included": true, "bare_ionisation_energy_eV": 5.85, "bare_electron_affinity_eV": 3.9}, "fit": "2 cells of Cu₂O(111) on 6 of InGaO₃(0001), with [10-1] along [01-10], in 57.3 Å² and 198 atoms; the film is strained by −4.0% and −4.0% in the plane and +6.8% along its normal", "values": {"valence_offset_eV": 2.79, "conduction_offset_eV": 1.45, "work_of_separation_J_per_m2": 1.18, "shortest_distance_across_A": 1.87, "interface_dipole_eV": 0.64, "alignment": "staggered (type II), with the lower conduction edge in InGaO₃ and the higher valence edge in Cu₂O"}, "standard_errors": {"valence_offset_eV": 0.2, "conduction_offset_eV": 0.2, "interface_dipole_eV": 0.2}, "definitions": {"valence_offset_eV": "The film's valence edge less the substrate's.", "conduction_offset_eV": "The film's conduction edge less the substrate's.", "work_of_separation_J_per_m2": "The energy to part the interface into two relaxed slabs, with the film still strained.", "shortest_distance_across_A": "The shortest distance between an atom of the substrate and one of the film.", "interface_dipole_eV": "How far joining raises the film's levels against the substrate's, from where a common vacuum level puts them.", "standard_errors": "Rough allowances for tied endings, a field in a slab, charge in r²SCAN's bands or a semimetal's gap on the k-mesh. They aren't statistical, and leave out the method's own error."}, "search": ["the learned potential PET-MAD, with D3's dispersion, relaxed 32 placings, and has a work of separation of 1.37 J/m² for this one", "InGaO₃(0001) is made neutral by a partly filled outer plane, and ends, before relaxing and in 2 cells of its face, in GaO, O₂ at 2.0 Å", "Cu₂O ends, before relaxing and in one cell of its face, in O, Cu₄ at 0.6 Å, O at 1.2 Å, O at 2.4 Å"], "other_endings": [], "bonding": "shortest distance across 1.87 Å (Cu–O, the film's atom first); contacts within 1.17 times their covalent radii and 0.7 Å of both atoms' shortest: Cu–O 5.2 per nm² at 1.87–2.07 Å, O–Ga 3.5 per nm² at 1.88–2.04 Å", "structure": {"cell_A": [[-4.982, -2.877, 0.0], [4.982, -8.63, 0.0], [0.0, 0.0, 56.0]], "symbols": "Ga O O O In In O O Ga O Ga O O O In In O O Ga O Ga O O O In In O O O Ga Ga O O O In In O O Ga O Ga O O O In In O O Ga O Ga O O O In In O O O Ga Ga O O O In In O O Ga O Ga O O O In In O O Ga O Ga O O O In In O O O Ga O Cu Cu Cu Cu O O Cu Cu Cu Cu O O Cu Cu Cu Cu O O Cu Cu Cu Cu O O Cu Cu Cu Cu O O Cu Cu Cu Cu O O Cu Cu Cu Cu O O Cu Cu Cu Cu O O Cu Cu Cu Cu O O Cu Cu Cu Cu O O Cu Cu Cu Cu O O Cu Cu Cu Cu O O Cu Cu Cu Cu O O Cu Cu Cu Cu O O Cu Cu Cu Cu O O Cu Cu Cu Cu O O Cu Cu Cu Cu O O Cu Cu Cu Cu O", "substrate_atoms": 90, "positions_from_the_learned_potential_A": [[0.37, -7.46, 7.56], [-0.4, -5.99, 6.86], [1.62, -4.82, 9.42], [0.04, -7.65, 9.34], [3.28, -5.78, 10.38], [0.03, -5.73, 10.53], [-0.01, -3.84, 11.54], [-1.65, -6.7, 11.46], [-0.0, -3.84, 13.46], [-1.66, -8.63, 13.46], [-1.66, -6.71, 13.46], [-0.0, -5.75, 13.46], [-0.0, -3.84, 15.41], [-1.66, -6.71, 15.41], [-1.66, -8.63, 16.46], [-0.0, -5.75, 16.46], [1.66, -4.79, 17.52], [-0.0, -7.67, 17.52], [1.66, -4.79, 19.47], [-1.66, -8.63, 19.47], [-0.0, -7.67, 19.47], [-0.0, -5.75, 19.47], [1.64, -4.85, 21.37], [0.11, -7.64, 21.51], [-1.61, -8.64, 22.26], [-0.03, -5.73, 22.55], [-0.05, -3.8, 23.41], [-1.77, -6.78, 23.49], [-1.3, -8.7, 25.68], [2.36, -4.89, 24.85], [-1.29, -4.58, 7.56], [-2.06, -3.11, 6.86], [-0.04, -1.94, 9.42], [-1.62, -4.77, 9.34], [1.62, -2.9, 10.38], [-1.63, -2.86, 10.53], [3.31, -9.59, 11.54], [-3.31, -3.83, 11.46], [-1.66, -0.96, 13.46], [1.66, -2.88, 13.46], [-3.32, -3.84, 13.46], [-1.66, -2.88, 13.46], [-1.66, -0.96, 15.41], [-3.32, -3.84, 15.41], [1.66, -2.88, 16.46], [-1.66, -2.88, 16.46], [-0.0, -1.92, 17.52], [-1.66, -4.79, 17.52], [-0.0, -1.92, 19.47], [1.66, -2.88, 19.47], [-1.66, -4.79, 19.47], [-1.66, -2.88, 19.47], [-0.07, -1.84, 21.44], [-1.7, -4.86, 21.41], [1.59, -2.94, 22.33], [-1.66, -2.98, 22.43], [3.39, -8.97, 23.92], [-3.31, -4.01, 23.6], [1.36, -3.55, 25.71], [-3.5, -4.48, 25.37], [-2.95, -1.71, 7.56], [1.26, -8.86, 6.86], [3.28, -7.69, 9.42], [1.7, -10.52, 9.34], [4.94, -8.65, 10.38], [1.69, -8.61, 10.53], [1.65, -6.72, 11.54], [0.01, -9.58, 11.46], [1.66, -6.71, 13.46], [0.0, 0.0, 13.46], [-0.0, -9.59, 13.46], [1.66, -8.63, 13.46], [1.66, -6.71, 15.41], [-0.0, -9.59, 15.41], [0.0, 0.0, 16.46], [1.66, -8.63, 16.46], [3.32, -7.67, 17.52], [1.66, -10.55, 17.52], [3.32, -7.67, 19.47], [0.0, 0.0, 19.47], [1.66, -10.55, 19.47], [1.66, -8.63, 19.47], [3.27, -7.7, 21.43], [-3.23, -1.88, 21.56], [0.01, -11.48, 22.44], [1.68, -8.56, 22.72], [1.71, -6.33, 23.71], [-0.02, -9.64, 23.54], [-4.49, -2.92, 25.9], [4.02, -7.61, 25.12], [1.2, -4.68, 49.14], [-2.11, -4.68, 48.38], [0.4, -6.08, 48.33], [-2.17, -7.56, 48.33], [0.39, -3.29, 48.34], [-0.46, -7.56, 47.64], [-2.12, -4.68, 46.49], [-0.46, -7.56, 45.79], [-2.94, -6.11, 45.72], [-0.48, -4.68, 45.72], [2.03, -6.13, 45.72], [1.2, -4.68, 44.99], [-0.46, -7.56, 43.94], [1.2, -4.68, 43.17], [-1.29, -3.25, 43.17], [-3.78, -4.68, 43.17], [-1.29, -6.12, 43.17], [-2.12, -4.68, 42.4], [1.2, -4.68, 41.32], [-2.12, -4.68, 40.55], [0.37, -6.12, 40.55], [-2.12, -7.56, 40.56], [0.37, -3.24, 40.56], [-0.46, -7.56, 39.78], [-2.12, -4.68, 38.71], [-0.46, -7.56, 37.94], [-2.95, -6.12, 37.94], [-0.46, -4.68, 37.94], [2.03, -6.12, 37.94], [1.2, -4.68, 37.17], [-0.46, -7.56, 36.09], [1.2, -4.68, 35.33], [-1.29, -3.25, 35.32], [-3.78, -4.68, 35.33], [-1.29, -6.12, 35.33], [-2.12, -4.68, 34.56], [1.2, -4.68, 33.48], [-2.12, -4.68, 32.71], [0.37, -6.12, 32.71], [-2.12, -7.56, 32.71], [0.37, -3.24, 32.71], [-0.46, -7.56, 31.92], [-2.08, -4.72, 30.88], [-0.48, -7.54, 30.06], [-2.92, -6.18, 30.1], [-0.44, -4.73, 30.05], [2.05, -6.17, 29.95], [1.21, -4.7, 29.23], [-0.55, -7.55, 28.22], [1.21, -4.21, 27.44], [-1.24, -3.22, 27.59], [-3.41, -4.64, 28.06], [-1.29, -6.0, 27.49], [-2.06, -4.51, 26.62], [1.2, -10.44, 49.14], [2.87, -7.56, 48.38], [-4.58, -3.2, 48.33], [-2.17, -1.8, 48.33], [0.39, -9.04, 48.34], [-0.46, -1.81, 47.64], [2.86, -7.56, 46.49], [-0.46, -1.81, 45.79], [2.04, -8.99, 45.72], [-0.48, -10.43, 45.72], [-2.95, -3.25, 45.72], [1.2, -10.43, 44.99], [-0.46, -1.81, 43.94], [1.2, -10.44, 43.17], [-1.29, -9.0, 43.17], [1.2, -7.56, 43.17], [3.69, -9.0, 43.17], [2.86, -7.56, 42.4], [1.2, -10.44, 41.32], [2.86, -7.56, 40.55], [-4.61, -3.25, 40.55], [-2.12, -1.8, 40.56], [0.37, -9.0, 40.56], [-0.46, -1.81, 39.78], [2.86, -7.56, 38.71], [-0.46, -1.81, 37.94], [2.03, -9.0, 37.94], [-0.46, -10.43, 37.94], [-2.95, -3.24, 37.94], [1.2, -10.43, 37.17], [-0.46, -1.81, 36.09], [1.2, -10.44, 35.33], [-1.29, -9.0, 35.32], [1.2, -7.56, 35.33], [3.69, -9.0, 35.33], [2.86, -7.56, 34.56], [1.2, -10.44, 33.48], [2.86, -7.56, 32.71], [-4.61, -3.25, 32.71], [-2.12, -1.8, 32.71], [0.37, -9.0, 32.71], [-0.46, -1.8, 31.99], [2.84, -7.54, 30.88], [-0.44, -1.87, 30.19], [2.05, -8.99, 30.07], [-0.48, -10.41, 30.07], [-2.91, -3.23, 30.16], [1.21, -10.44, 29.36], [-0.29, -1.91, 28.39], [1.0, -10.81, 27.54], [3.54, -6.28, 27.67], [1.17, -7.7, 27.59], [3.62, -9.17, 27.82], [2.82, -7.88, 26.85]], "relaxed_positions_A": [[0.37, -7.46, 7.56], [-0.4, -5.99, 6.86], [1.62, -4.82, 9.42], [0.04, -7.65, 9.34], [3.28, -5.78, 10.38], [0.03, -5.73, 10.53], [-0.01, -3.84, 11.54], [-1.65, -6.7, 11.46], [0.0, -3.84, 13.46], [-1.66, -8.63, 13.46], [-1.66, -6.71, 13.46], [0.0, -5.75, 13.46], [0.0, -3.84, 15.41], [-1.66, -6.71, 15.41], [-1.66, -8.63, 16.46], [0.0, -5.75, 16.46], [1.66, -4.79, 17.52], [0.0, -7.67, 17.52], [1.66, -4.79, 19.47], [-1.66, -8.63, 19.47], [0.0, -7.67, 19.47], [0.0, -5.75, 19.47], [1.64, -4.85, 21.36], [0.1, -7.64, 21.48], [-1.62, -8.65, 22.28], [-0.04, -5.74, 22.56], [-0.06, -3.8, 23.41], [-1.77, -6.78, 23.48], [-1.28, -8.7, 25.66], [2.38, -4.88, 24.87], [-1.29, -4.58, 7.56], [-2.06, -3.11, 6.86], [-0.04, -1.94, 9.42], [-1.62, -4.77, 9.34], [1.62, -2.9, 10.38], [-1.63, -2.86, 10.53], [3.31, -9.59, 11.54], [-3.31, -3.83, 11.46], [-1.66, -0.96, 13.46], [1.66, -2.88, 13.46], [-3.32, -3.84, 13.46], [-1.66, -2.88, 13.46], [-1.66, -0.96, 15.41], [-3.32, -3.84, 15.41], [1.66, -2.88, 16.46], [-1.66, -2.88, 16.46], [0.0, -1.92, 17.52], [-1.66, -4.79, 17.52], [0.0, -1.92, 19.47], [1.66, -2.88, 19.47], [-1.66, -4.79, 19.47], [-1.66, -2.88, 19.47], [-0.06, -1.85, 21.43], [-1.71, -4.84, 21.4], [1.59, -2.94, 22.34], [-1.67, -2.96, 22.46], [3.38, -8.99, 23.9], [-3.32, -4.01, 23.6], [1.35, -3.55, 25.68], [-3.5, -4.47, 25.39], [-2.95, -1.71, 7.56], [1.26, -8.86, 6.86], [3.28, -7.69, 9.42], [1.7, -10.52, 9.34], [4.94, -8.65, 10.38], [1.69, -8.61, 10.53], [1.65, -6.72, 11.54], [0.01, -9.58, 11.46], [1.66, -6.71, 13.46], [0.0, 0.0, 13.46], [0.0, -9.59, 13.46], [1.66, -8.63, 13.46], [1.66, -6.71, 15.41], [0.0, -9.59, 15.41], [0.0, 0.0, 16.46], [1.66, -8.63, 16.46], [3.32, -7.67, 17.52], [1.66, -10.55, 17.52], [3.32, -7.67, 19.47], [0.0, 0.0, 19.47], [1.66, -10.55, 19.47], [1.66, -8.63, 19.47], [3.27, -7.71, 21.42], [-3.24, -1.89, 21.54], [0.01, -11.49, 22.45], [1.66, -8.57, 22.73], [1.71, -6.33, 23.7], [-0.03, -9.64, 23.52], [-4.47, -2.9, 25.87], [4.0, -7.64, 25.16], [1.21, -4.67, 49.15], [-2.11, -4.68, 48.39], [0.4, -6.07, 48.34], [-2.17, -7.55, 48.34], [0.4, -3.28, 48.35], [-0.46, -7.55, 47.65], [-2.12, -4.67, 46.5], [-0.45, -7.55, 45.8], [-2.94, -6.1, 45.73], [-0.47, -4.67, 45.73], [2.04, -6.12, 45.73], [1.2, -4.67, 45.0], [-0.46, -7.55, 43.95], [1.2, -4.68, 43.18], [-1.28, -3.24, 43.18], [-3.78, -4.67, 43.18], [-1.29, -6.11, 43.18], [-2.12, -4.67, 42.41], [1.21, -4.67, 41.33], [-2.12, -4.68, 40.56], [0.38, -6.11, 40.56], [-2.12, -7.55, 40.57], [0.37, -3.24, 40.57], [-0.45, -7.55, 39.79], [-2.12, -4.67, 38.72], [-0.46, -7.55, 37.95], [-2.94, -6.11, 37.95], [-0.46, -4.67, 37.95], [2.04, -6.11, 37.95], [1.21, -4.67, 37.18], [-0.46, -7.55, 36.1], [1.2, -4.68, 35.34], [-1.28, -3.24, 35.33], [-3.78, -4.67, 35.34], [-1.29, -6.11, 35.34], [-2.12, -4.67, 34.57], [1.21, -4.67, 33.49], [-2.12, -4.68, 32.72], [0.38, -6.11, 32.72], [-2.12, -7.55, 32.72], [0.37, -3.24, 32.72], [-0.45, -7.55, 31.93], [-2.08, -4.72, 30.89], [-0.47, -7.54, 30.07], [-2.92, -6.17, 30.09], [-0.43, -4.72, 30.05], [2.06, -6.14, 29.96], [1.21, -4.7, 29.22], [-0.55, -7.53, 28.22], [1.24, -4.19, 27.43], [-1.24, -3.19, 27.54], [-3.35, -4.62, 28.09], [-1.26, -5.99, 27.45], [-2.03, -4.5, 26.57], [1.21, -10.43, 49.15], [2.88, -7.55, 48.39], [-4.58, -3.19, 48.34], [-2.17, -1.79, 48.34], [0.4, -9.03, 48.35], [-0.46, -1.8, 47.65], [2.87, -7.55, 46.5], [-0.45, -1.8, 45.8], [2.05, -8.98, 45.73], [-0.47, -10.43, 45.73], [-2.95, -3.25, 45.73], [1.2, -10.43, 45.0], [-0.46, -1.8, 43.95], [1.2, -10.43, 43.18], [-1.28, -8.99, 43.18], [1.21, -7.55, 43.18], [3.7, -8.99, 43.18], [2.87, -7.55, 42.41], [1.21, -10.43, 41.33], [2.86, -7.55, 40.56], [-4.6, -3.24, 40.56], [-2.12, -1.8, 40.57], [0.37, -8.99, 40.57], [-0.45, -1.8, 39.79], [2.87, -7.55, 38.72], [-0.46, -1.8, 37.95], [2.04, -8.99, 37.95], [-0.46, -10.43, 37.95], [-2.95, -3.24, 37.95], [1.21, -10.43, 37.18], [-0.46, -1.8, 36.1], [1.2, -10.43, 35.34], [-1.28, -8.99, 35.33], [1.21, -7.55, 35.34], [3.7, -8.99, 35.34], [2.87, -7.55, 34.57], [1.21, -10.43, 33.49], [2.86, -7.55, 32.72], [-4.6, -3.24, 32.72], [-2.12, -1.8, 32.72], [0.37, -8.99, 32.72], [-0.46, -1.8, 31.99], [2.86, -7.53, 30.88], [-0.42, -1.86, 30.18], [2.05, -8.98, 30.1], [-0.48, -10.4, 30.05], [-2.91, -3.23, 30.17], [1.23, -10.44, 29.35], [-0.26, -1.91, 28.38], [1.02, -10.81, 27.53], [3.54, -6.28, 27.67], [1.15, -7.71, 27.53], [3.62, -9.18, 27.82], [2.82, -7.9, 26.81]], "largest_force_eV_per_A": 0.025}, "notes_on_the_results": {"warnings": ["The slab of InGaO₃ carries a field, by which its levels are put 0.27 eV lower at the interface than in its middle. The values are less sure for that.", "InGaO₃'s bare levels, and so the dipole, are those of its partly filled plane, and may be far from a real surface's. So may the line-up, where the crystals hardly bond.", "In r²SCAN's narrower gaps the two crystals' bands overlap, so charge that passes between them may make the offsets too small.", "The joined cell has rearranged, moving an atom of Ga in InGaO₃ by 1.5 Å, and another search could end elsewhere."]}, "run_times": ["structure search with the learned potential PET-MAD and D3 (198 atoms): 826 s on 16 vCPUs (AMD EPYC).", "r²SCAN+rVV10 potentials and edges of a bulk crystal in our DFT code, 2 runs (6 to 10 atoms): 6 s each on 16 vCPUs (AMD EPYC).", "HSE06 band edges of a bulk crystal in our DFT code, 2 runs (6 to 10 atoms): 8 to 9 s each on 16 vCPUs (AMD EPYC).", "r²SCAN+rVV10 relaxation of a slab in our DFT code, 3 runs (90 to 198 atoms): 140 to 1,752 s each on 16 vCPUs (AMD EPYC, Intel Xeon).", "r²SCAN+rVV10 single point of a slab in our DFT code, 3 runs (90 to 198 atoms): 36 to 305 s each on 16 vCPUs (AMD EPYC, Intel Xeon)."]}